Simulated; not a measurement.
{"material": "P6/mmm TiB₂(10-12) on I4/mmm K₂HgO₂(001)", "family": "metals on semiconductors and insulators", "design": {"substrate": "K2HgO2", "film": "TiB2", "fit": 1}, "method": "One abrupt interface between two stoichiometric slabs in vacuum, at 0 K, with the film strained to the substrate. Indices are on the axes of each space group's standard setting. Each crystal was relaxed beforehand in r²SCAN+rVV10 in VASP. The learned potential PET-MAD ranked its faces and endings, and with D3 chose the arrangement, and but for magnetic metals and some other magnets set the film's thinning and inner displacements and each slab's far face, which DFT holds as they are. r²SCAN+rVV10 in our DFT code (PAW, 480 eV, dipole correction) relaxed up to 6 Å on each side of the interface, and the same atoms of each slab alone, for up to three pairs of endings. The values are those of the pair with the highest work of separation less the cost of its two cuts, which is the potential's less what the bare slabs gain in DFT. Band edges are those of the unstrained bulk crystals in HSE06, plus any spin–orbit shift from r²SCAN in VASP, lined up by the atoms' potentials in each slab's middle, and followed to the interface along any field there.", "check_against_measurements": {"summary": "The barriers were compared with published measurements on 249 pairs, whatever face was measured and with a pair's two barriers related by its measured gap, and were 0.45 eV off for electrons and 0.53 for holes (root mean square), with the largest misses on wide gaps. Their differences between two substrates under one metal beat predicting none, though for electrons only narrowly without the gaps of over 5 eV, but those between two metals on one substrate didn't: they were 0.44 eV off against 0.38, though 70% of those measured at 0.2 eV or more had the right sign. The works were compared with those of 62 pairs, mostly from liquid drops on ceramics or glass and then raised by 28% (the median by which the solid metals' calculated surface energies exceed their liquids' measured surface tensions), and were 0.76 J/m² too high on average, most of all on nitrides, SiC and diamond, and their differences were worse than predicting none (1.04 against 0.54 J/m²). The dipole is unchecked. Where two metals' barriers were calculated to differ by 0.65 eV or more, the measured difference was typically a third of that, so a ranking of metals is the calculation's, and may not hold in real contacts. The 25 electron barriers that were calculated at 0.6 eV or less, with 1.5 eV or more for holes, were 0.5 eV too low on average. About a fifth of the library was added after this comparison: most of its magnets, ordered alloys and semimetals, every crystal of over 24 atoms, and those with Pr, Nd or a noble gas. Eleven electron barriers with those metals, seven of them Cr's, were then 0.77 eV off, or 0.43 without Cr on BN, which was 2.2 eV too low. Three more were stopped unfinished.", "properties": {"electron barrier": {"bar": "missed, with an error in a change of substrate of 0.63 eV, against a bar of 0.40 and 1.31 for predicting no change", "least_change_taken_as_resolved": "0.65 eV"}, "hole barrier": {"bar": "missed, with an error in a change of substrate of 0.80 eV, against a bar of 0.40 and 1.71 for predicting no change", "least_change_taken_as_resolved": "0.8 eV"}}, "failed": {"a barrier's change between two metals on one substrate": "an error of 0.44 eV, against a bar of 0.40 and 0.38 for predicting no change", "work of separation": "an error in a change of 1.04 J/m², against a bar of 0.45 and 0.54 for predicting no change"}}, "known_limit": "Against measurements of liquid metals on crystals with a gap, this method's works of separation did worse than predicting no change. They are those of ideal, clean faces, and can be many times the measured ones, above all on diamond, SiC and nitrides. Our DFT code often warns that a k-mesh, which is shifted off Γ, lacks the crystal's symmetry. For 107 bulk crystals with that warning, the HSE06 gaps were within 0.1 eV of VASP's. Its effect on the slabs is untested.", "warnings": ["Nothing tests how far the two crystals would react in time, or whether this interface could be grown. Other faces, endings or oxygen contents can give very different values."], "caution": "Some of these results are doubtful; see the notes after them.", "substrate": {"formula": "K2HgO2", "space_group": "I4/mmm", "lattice_lengths_A": [3.856, 3.856, 13.988], "face": "(001)", "cells_in_the_ending": 1, "outer_planes_before_relaxing": "K, O at 0.4 Å, Hg at 2.4 Å", "on_the_relaxed_bare_face": "each element's outermost atom lies at a depth of 0.0 Å for K, 0.4 Å for O and 2.4 Å for Hg", "hse06_gap_eV": 3.29, "r2scan_rvv10_gap_without_spin_orbit_coupling_eV": 2.36, "spin_orbit_coupling_included": true, "bare_ionisation_energy_eV": 3.84, "bare_electron_affinity_eV": 0.56}, "film": {"formula": "TiB2", "space_group": "P6/mmm", "lattice_lengths_A": [3.026, 3.026, 3.219], "face": "(10-12)", "cells_in_the_ending": 1, "outer_planes_before_relaxing": "Ti, B at 0.5 Å, B at 0.9 Å, Ti at 1.4 Å", "on_the_relaxed_bare_face": "each element's outermost atom lies at a depth of 0.0 Å for Ti and 0.4 Å for B", "note": "The lattice lengths are the unstrained crystal's, and the bare levels the strained film's.", "bare_work_function_eV": 3.43}, "fit": "4 cells of TiB₂(10-12) on 5 of K₂HgO₂(001), with [14-5-3] along [2-10], in 74.3 Å² and 171 atoms; the film is strained by +0.7% and −0.9% in the plane and +0.1% along its normal", "values": {"electron_barrier_eV": 0.98, "hole_barrier_eV": 2.3, "work_of_separation_J_per_m2": 2.63, "shortest_distance_across_A": 1.88, "interface_dipole_eV": 1.89}, "standard_errors": {}, "definitions": {"electron_barrier_eV": "The substrate's conduction edge less the Fermi level.", "hole_barrier_eV": "The Fermi level less the substrate's valence edge.", "work_of_separation_J_per_m2": "The energy to part the interface into two relaxed slabs, with the film still strained.", "shortest_distance_across_A": "The shortest distance between an atom of the substrate and one of the film.", "interface_dipole_eV": "How far joining raises the film's levels against the substrate's, from where a common vacuum level puts them."}, "search": ["the learned potential PET-MAD, with D3's dispersion, relaxed 32 placings of 2 pairs of endings, and has a work of separation of 2.84 J/m² for this one", "K₂HgO₂ ends, before relaxing and in one cell of its face, in K, O at 0.4 Å, Hg at 2.4 Å", "TiB₂ ends, before relaxing and in one cell of its face, in Ti, B at 0.5 Å, B at 0.9 Å, Ti at 1.4 Å"], "other_endings": [], "bonding": "shortest distance across 1.88 Å (Ti–O, the film's atom first); contacts within 1.17 times their covalent radii and 0.7 Å of both atoms' shortest: Ti–O 10.8 per nm² at 1.88–2.51 Å, B–K 9.4 per nm² at 2.84–3.25 Å, Ti–K 2.7 per nm² at 3.51–3.54 Å", "structure": {"cell_A": [[3.856, 7.712, 0.0], [-7.712, 3.856, 0.0], [0.0, 0.0, 44.8]], "symbols": "K O Hg O K K O Hg O K K O Hg O K K O Hg O K K O Hg O K K O Hg O K K O Hg O K K O Hg O K K O Hg O K K O Hg O K K O Hg O K K O Hg O K K O Hg O K K O Hg O K K O Hg O K B B Ti B B Ti B B Ti B B Ti B B Ti B B Ti B B Ti B B Ti B B Ti B B Ti B B Ti B B Ti B B Ti B B Ti B B Ti B B Ti B B Ti B B Ti B B Ti B B Ti B B Ti B B Ti B B Ti B B Ti B B Ti B B Ti B B Ti B B Ti B B Ti B B Ti B B Ti B B Ti", "substrate_atoms": 75, "positions_from_the_learned_potential_A": [[-1.92, 5.79, 6.81], [0.01, 7.72, 7.23], [-3.85, 3.86, 9.21], [-3.86, 3.86, 11.18], [-1.93, 5.78, 11.56], [-3.86, 3.86, 13.8], [-1.93, 5.78, 14.2], [-1.93, 5.78, 16.18], [-1.93, 5.78, 18.17], [-3.86, 3.86, 18.56], [-1.93, 5.78, 20.8], [0.04, 7.69, 21.68], [-3.89, 3.7, 23.02], [-4.11, 3.51, 24.98], [-2.5, 5.53, 25.62], [-1.92, 9.64, 6.81], [-3.85, 3.86, 7.23], [-3.85, 7.71, 9.21], [-3.86, 7.71, 11.18], [-1.93, 9.64, 11.56], [-3.86, 7.71, 13.8], [-1.93, 9.64, 14.2], [-1.93, 9.64, 16.18], [-1.93, 9.64, 18.17], [-3.86, 7.71, 18.56], [-1.93, 9.64, 20.8], [-3.76, 3.85, 21.08], [-4.21, 7.56, 23.16], [-2.16, 8.32, 27.15], [-2.19, 9.51, 24.77], [-5.78, 5.79, 6.81], [-3.85, 7.72, 7.23], [-7.71, 3.86, 9.21], [3.85, 7.71, 11.18], [-5.78, 5.78, 11.56], [0.0, 0.0, 13.8], [-5.78, 5.78, 14.2], [-5.78, 5.78, 16.18], [-5.78, 5.78, 18.17], [0.0, 0.0, 18.56], [-5.78, 5.78, 20.8], [-3.8, 7.72, 21.09], [-0.45, 0.25, 23.15], [-6.82, 3.46, 27.03], [-5.83, 5.49, 25.09], [1.93, 5.79, 6.81], [-7.7, 3.86, 7.23], [0.0, 3.86, 9.21], [-0.01, 3.86, 11.18], [1.93, 5.78, 11.56], [-0.0, 3.86, 13.8], [1.93, 5.78, 14.2], [1.93, 5.78, 16.18], [1.93, 5.78, 18.17], [-0.0, 3.86, 18.56], [1.93, 5.78, 20.8], [-7.66, 3.88, 21.1], [0.15, 4.01, 23.7], [0.2, 3.97, 25.81], [2.43, 6.06, 25.66], [-1.92, 1.93, 6.81], [0.01, 3.86, 7.23], [0.0, 7.71, 9.21], [-0.01, 7.71, 11.18], [-1.93, 1.93, 11.56], [-0.0, 7.71, 13.8], [-1.93, 1.93, 14.2], [-1.93, 1.93, 16.18], [-1.93, 1.93, 18.17], [-0.0, 7.71, 18.56], [-1.93, 1.93, 20.8], [-0.02, 3.93, 21.75], [0.05, 7.38, 23.61], [-0.09, 7.21, 25.68], [-2.1, 1.96, 25.67], [-0.38, 0.78, 37.99], [-0.14, 2.47, 37.7], [-2.22, 1.78, 37.29], [-0.6, 8.74, 36.87], [-4.24, 2.71, 36.44], [-0.6, 3.92, 35.89], [1.98, 8.0, 35.46], [-1.64, 1.97, 35.01], [0.02, 8.95, 34.55], [-0.24, 2.44, 34.09], [-0.02, 4.12, 33.63], [-2.22, 3.38, 33.18], [0.41, 7.47, 32.72], [0.63, 9.15, 32.29], [0.36, 2.64, 31.81], [-1.83, 1.9, 31.36], [-1.6, 3.59, 30.91], [-3.8, 2.85, 30.49], [-6.97, 5.01, 30.02], [-0.91, 8.64, 29.58], [-1.24, 2.1, 29.13], [0.5, 9.12, 28.52], [-3.16, 3.08, 28.28], [-1.54, 10.07, 27.85], [-3.27, 9.46, 37.99], [-3.03, 11.15, 37.7], [2.6, 6.6, 37.29], [0.36, 5.85, 36.87], [0.58, 7.53, 36.44], [0.36, 1.03, 35.89], [-4.76, 8.96, 35.46], [3.18, 6.79, 35.01], [0.99, 6.06, 34.55], [-3.13, 11.11, 34.09], [-6.77, 5.08, 33.63], [2.6, 8.2, 33.18], [1.37, 4.58, 32.72], [1.59, 6.26, 32.27], [-6.39, 3.59, 31.83], [2.99, 6.72, 31.35], [-0.65, 0.68, 30.93], [1.01, 7.66, 30.46], [-2.15, 9.82, 29.97], [-0.01, 5.74, 29.44], [-4.12, 10.78, 29.05], [1.44, 6.2, 28.51], [1.68, 7.89, 28.27], [-0.48, 7.32, 27.52], [-2.31, 6.57, 37.99], [-2.06, 8.25, 37.7], [-4.14, 7.56, 37.29], [1.32, 2.96, 36.87], [1.55, 4.64, 36.44], [-2.53, 9.7, 35.89], [-3.8, 6.07, 35.46], [-3.57, 7.75, 35.01], [-5.76, 7.02, 34.55], [-2.17, 8.22, 34.09], [-1.95, 9.9, 33.63], [-4.15, 9.17, 33.18], [-5.37, 5.55, 32.73], [-5.16, 7.22, 32.27], [-1.56, 8.42, 31.81], [-3.76, 7.69, 31.33], [-3.54, 9.36, 30.9], [1.96, 4.78, 30.45], [-1.18, 6.95, 29.92], [0.96, 2.84, 29.53], [-3.14, 7.9, 28.95], [-5.32, 7.16, 28.49], [-5.13, 8.83, 28.29], [0.4, 4.19, 27.64], [-1.34, 3.67, 37.99], [-1.1, 5.36, 37.7], [-3.18, 4.67, 37.29], [-5.42, 3.92, 36.87], [-5.2, 5.6, 36.44], [-1.56, 6.81, 35.89], [-2.84, 3.18, 35.46], [-2.61, 4.86, 35.01], [-4.8, 4.13, 34.55], [-1.2, 5.33, 34.09], [-0.99, 7.01, 33.63], [-3.18, 6.27, 33.18], [-4.41, 2.65, 32.73], [-4.19, 4.34, 32.28], [-0.6, 5.54, 31.79], [-2.8, 4.81, 31.35], [-2.57, 6.49, 30.88], [-4.78, 5.75, 30.47], [-0.22, 4.06, 29.95], [-5.74, 3.8, 29.63], [-2.21, 4.99, 29.1], [-4.33, 4.28, 28.56], [-4.16, 5.94, 28.24], [-6.35, 5.1, 27.92]], "relaxed_positions_A": [[-1.92, 5.79, 6.81], [0.01, 7.72, 7.23], [-3.85, 3.86, 9.21], [-3.86, 3.86, 11.18], [-1.93, 5.78, 11.56], [-3.86, 3.86, 13.8], [-1.93, 5.78, 14.2], [-1.93, 5.78, 16.18], [-1.93, 5.78, 18.17], [-3.86, 3.86, 18.56], [-1.93, 5.78, 20.8], [0.05, 7.71, 21.67], [-3.84, 3.72, 22.96], [-4.02, 3.56, 24.91], [-2.46, 5.57, 25.66], [-1.92, 9.64, 6.81], [-3.85, 3.86, 7.23], [-3.85, 7.71, 9.21], [-3.86, 7.71, 11.18], [-1.93, 9.64, 11.56], [-3.86, 7.71, 13.8], [-1.93, 9.64, 14.2], [-1.93, 9.64, 16.18], [-1.93, 9.64, 18.17], [-3.86, 7.71, 18.56], [-1.93, 9.64, 20.8], [-3.76, 3.85, 21.02], [-4.15, 7.61, 23.14], [-2.13, 8.33, 27.17], [-2.13, 9.54, 24.84], [-5.78, 5.79, 6.81], [-3.85, 7.72, 7.23], [-7.71, 3.86, 9.21], [3.85, 7.71, 11.18], [-5.78, 5.78, 11.56], [0.0, 0.0, 13.8], [-5.78, 5.78, 14.2], [-5.78, 5.78, 16.18], [-5.78, 5.78, 18.17], [0.0, 0.0, 18.56], [-5.78, 5.78, 20.8], [-3.81, 7.69, 21.06], [-0.39, 0.3, 23.13], [-6.74, 3.48, 26.94], [-5.75, 5.52, 25.12], [1.93, 5.79, 6.81], [-7.7, 3.86, 7.23], [0.0, 3.86, 9.21], [-0.01, 3.86, 11.18], [1.93, 5.78, 11.56], [0.0, 3.86, 13.8], [1.93, 5.78, 14.2], [1.93, 5.78, 16.18], [1.93, 5.78, 18.17], [0.0, 3.86, 18.56], [1.93, 5.78, 20.8], [-7.67, 3.86, 21.07], [0.11, 3.96, 23.73], [0.2, 3.93, 25.81], [2.46, 6.12, 25.69], [-1.92, 1.93, 6.81], [0.01, 3.86, 7.23], [0.0, 7.71, 9.21], [-0.01, 7.71, 11.18], [-1.93, 1.93, 11.56], [0.0, 7.71, 13.8], [-1.93, 1.93, 14.2], [-1.93, 1.93, 16.18], [-1.93, 1.93, 18.17], [0.0, 7.71, 18.56], [-1.93, 1.93, 20.8], [-0.03, 3.94, 21.78], [0.04, 7.41, 23.6], [-0.09, 7.21, 25.65], [-2.11, 1.97, 25.71], [-0.4, 0.77, 38.02], [-0.16, 2.46, 37.73], [-2.24, 1.76, 37.32], [-0.63, 8.73, 36.9], [-4.27, 2.7, 36.47], [-0.63, 3.91, 35.92], [1.96, 7.99, 35.49], [-1.67, 1.96, 35.04], [-0.0, 8.94, 34.58], [-0.27, 2.42, 34.12], [-0.05, 4.1, 33.66], [-2.25, 3.37, 33.21], [0.38, 7.46, 32.74], [0.61, 9.14, 32.31], [0.34, 2.63, 31.82], [-1.85, 1.89, 31.38], [-1.62, 3.59, 30.91], [-3.82, 2.84, 30.51], [-6.98, 5.0, 30.02], [-0.91, 8.63, 29.6], [-1.26, 2.09, 29.15], [0.48, 9.11, 28.57], [-3.2, 3.06, 28.28], [-1.55, 10.07, 27.86], [-3.3, 9.45, 38.02], [-3.06, 11.14, 37.73], [2.58, 6.58, 37.32], [0.33, 5.84, 36.9], [0.55, 7.52, 36.47], [0.34, 1.02, 35.92], [-4.79, 8.95, 35.49], [3.15, 6.78, 35.04], [0.96, 6.05, 34.58], [-3.16, 11.1, 34.12], [-6.8, 5.07, 33.66], [2.57, 8.19, 33.21], [1.35, 4.57, 32.74], [1.57, 6.24, 32.3], [-6.41, 3.58, 31.85], [2.96, 6.7, 31.36], [-0.67, 0.67, 30.94], [1.0, 7.65, 30.48], [-2.15, 9.81, 30.0], [-0.02, 5.74, 29.44], [-4.13, 10.77, 29.08], [1.44, 6.21, 28.56], [1.66, 7.9, 28.29], [-0.46, 7.32, 27.53], [-2.33, 6.56, 38.02], [-2.09, 8.24, 37.73], [-4.17, 7.55, 37.32], [1.3, 2.95, 36.9], [1.52, 4.63, 36.47], [-2.56, 9.69, 35.92], [-3.83, 6.06, 35.49], [-3.6, 7.74, 35.04], [-5.79, 7.01, 34.58], [-2.2, 8.21, 34.12], [-1.98, 9.89, 33.66], [-4.17, 9.16, 33.21], [-5.4, 5.54, 32.75], [-5.18, 7.22, 32.29], [-1.58, 8.41, 31.83], [-3.78, 7.68, 31.35], [-3.57, 9.35, 30.91], [1.94, 4.78, 30.46], [-1.19, 6.95, 29.92], [0.95, 2.83, 29.52], [-3.15, 7.89, 28.92], [-5.32, 7.15, 28.52], [-5.14, 8.83, 28.28], [0.44, 4.19, 27.65], [-1.37, 3.66, 38.02], [-1.13, 5.35, 37.73], [-3.21, 4.66, 37.32], [-5.45, 3.91, 36.9], [-5.23, 5.59, 36.47], [-1.59, 6.8, 35.92], [-2.86, 3.17, 35.49], [-2.64, 4.85, 35.04], [-4.82, 4.12, 34.58], [-1.23, 5.32, 34.12], [-1.01, 7.0, 33.66], [-3.21, 6.26, 33.21], [-4.43, 2.64, 32.75], [-4.21, 4.33, 32.3], [-0.63, 5.53, 31.8], [-2.82, 4.8, 31.37], [-2.6, 6.48, 30.88], [-4.79, 5.74, 30.49], [-0.23, 4.05, 29.95], [-5.76, 3.8, 29.63], [-2.23, 4.98, 29.11], [-4.33, 4.28, 28.64], [-4.19, 5.92, 28.25], [-6.35, 5.07, 27.91]], "largest_force_eV_per_A": 0.047}, "notes_on_the_results": {"warnings": ["The joined cell has rearranged, moving an atom of O in K₂HgO₂ by 2.7 Å, and another search could end elsewhere.", "The crystals have begun to react or mix, and the values include that. These atoms have lost at least half of their shortest bonds to their own crystal, and are bonded to the other: 2 O of K₂HgO₂ (from Hg to Ti)."]}, "run_times": ["structure search with the learned potential PET-MAD and D3 (171 atoms): 467 s on 16 vCPUs (AMD EPYC).", "r²SCAN+rVV10 potentials and edges of a bulk crystal in our DFT code (5 atoms): 7 s on 16 vCPUs (AMD EPYC).", "HSE06 band edges of a bulk crystal in our DFT code (5 atoms): 10 s on 16 vCPUs (AMD EPYC).", "r²SCAN+rVV10 relaxation of a slab in our DFT code, 3 runs (75 to 171 atoms): 97 to 219 s each on 16 vCPUs (AMD EPYC, Intel Xeon).", "r²SCAN+rVV10 single point of a slab in our DFT code, 3 runs (75 to 171 atoms): 41 to 310 s each on 16 vCPUs (AMD EPYC)."]}